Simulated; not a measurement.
{"series": "The ideal strength of cubic perovskite crystals in shear on (0 0 1) along [1 1 0]", "what_changes": "the crystal", "about": "These values are gathered from the members' own records, and the series may have further members that aren't given here. A pair of members is compared in the methods that have both. The methods disagree on it if two put it in opposite orders, each by more than any stated margin, and it's otherwise too close to tell if one is within that margin. Signs are counted likewise. A percentage is null where the mean size is within the margin. Agreement between methods doesn't show that they're right.", "quantities": [{"quantity": "the peak stress, in GPa", "methods_and_checks": ["The ideal strength is the first peak of the true stress against the engineering strain, along a path that keeps the cell's periodicity and the symmetry that the load leaves. It is an upper bound for a crystal with no defects, and real ones usually fail far below it. Each functional followed its own path in VASP 6.6.1 (a patched build), but any value of HSE06's is an estimate from a single point. On the cases calculated so far, the main method missed its check against published measurements, most of them taken from abstracts or at second hand: a crystal's lowest limit in shear differed from the stress at an indenter's first pop-in by 38% (1.9 GPa) at the median of 22 crystals, and was the higher in 12, and the order was right in 83% of the pairs whose measurements differ by over 30%."], "members": [{"member": "cubic perovskite KTaO3", "note": "In r²SCAN the path becomes unstable at about 3.8% strain and 4.11 GPa, which is 10% of its highest stress, by a soft phonon at Γ. Beyond that the crystal would leave this path. It may fail there, or turn into a less symmetric form that carries more, which wasn't followed.", "r2SCAN": 39.7, "PBEsol": 37.9, "RPBE": 33.9, "HSE06": 40.4}, {"member": "cubic perovskite SrTiO3", "note": "In r²SCAN this structure is unstable, or nearly so, even with no load: its lowest phonon is 2.88i THz at Γ, and its stiffness's least eigenvalue 123 GPa. So the values are those of a crystal that may distort only as far as its cell and symmetry allow.", "r2SCAN": 32.7, "PBEsol": 31.7, "RPBE": 27.1, "HSE06": 32.9}, {"member": "cubic perovskite BaZrO3", "note": "In r²SCAN the path becomes unstable at about 13.8% strain and 12.8 GPa, which is 44% of its highest stress, by a soft phonon at Γ. Beyond that the crystal would leave this path. It may fail there, or turn into a less symmetric form that carries more, which wasn't followed.", "r2SCAN": 28.9, "PBEsol": 28.3, "RPBE": 24.6, "HSE06": 29.1}, {"member": "cubic perovskite BaSnO3", "note": "In r²SCAN the path becomes unstable at about 18.2% strain and 18.7 GPa, which is 68% of its highest stress, by a soft phonon at q = (0.5, 0.5, 0). Beyond that the crystal would leave this path. It may fail there, or turn into a less symmetric form that carries more, which wasn't followed.", "r2SCAN": 27.3, "PBEsol": 25.5, "RPBE": 21.1, "HSE06": 27.9}], "agreement": {"margin": 0.2, "all methods": {"on_each_member's_sign": {"agree": 4, "disagree": 0}, "on_each_pair's_order": {"agree": 6, "disagree": 0}}, "PBEsol against r2SCAN": {"on_each_member's_sign": {"agree": 4, "disagree": 0}, "on_each_pair's_order": {"agree": 6, "disagree": 0}, "mean_difference": -1.3, "mean_absolute_difference_as_percent_of_the_mean_size": 4.0, "mean_absolute_difference_in_changes_between_members_as_percent_of_their_mean_size": 10.7}, "RPBE against r2SCAN": {"on_each_member's_sign": {"agree": 4, "disagree": 0}, "on_each_pair's_order": {"agree": 6, "disagree": 0}, "mean_difference": -5.48, "mean_absolute_difference_as_percent_of_the_mean_size": 17.0, "mean_absolute_difference_in_changes_between_members_as_percent_of_their_mean_size": 14.4}, "HSE06 against r2SCAN": {"on_each_member's_sign": {"agree": 4, "disagree": 0}, "on_each_pair's_order": {"agree": 6, "disagree": 0}, "mean_difference": 0.425, "mean_absolute_difference_as_percent_of_the_mean_size": 1.3, "mean_absolute_difference_in_changes_between_members_as_percent_of_their_mean_size": 4.6}}}, {"quantity": "the strain at the peak, in per cent", "methods_and_checks": ["The ideal strength is the first peak of the true stress against the engineering strain, along a path that keeps the cell's periodicity and the symmetry that the load leaves. It is an upper bound for a crystal with no defects, and real ones usually fail far below it. Each functional followed its own path in VASP 6.6.1 (a patched build), but any value of HSE06's is an estimate from a single point. On the cases calculated so far, the main method missed its check against published measurements, most of them taken from abstracts or at second hand: a crystal's lowest limit in shear differed from the stress at an indenter's first pop-in by 38% (1.9 GPa) at the median of 22 crystals, and was the higher in 12, and the order was right in 83% of the pairs whose measurements differ by over 30%."], "members": [{"member": "cubic perovskite KTaO3", "note": "In r²SCAN the path becomes unstable at about 3.8% strain and 4.11 GPa, which is 10% of its highest stress, by a soft phonon at Γ. Beyond that the crystal would leave this path. It may fail there, or turn into a less symmetric form that carries more, which wasn't followed.", "r2SCAN": 42.0, "PBEsol": 42.0, "RPBE": 38.5}, {"member": "cubic perovskite SrTiO3", "note": "In r²SCAN this structure is unstable, or nearly so, even with no load: its lowest phonon is 2.88i THz at Γ, and its stiffness's least eigenvalue 123 GPa. So the values are those of a crystal that may distort only as far as its cell and symmetry allow.", "r2SCAN": 35.0, "PBEsol": 35.0, "RPBE": 31.5}, {"member": "cubic perovskite BaZrO3", "note": "In r²SCAN the path becomes unstable at about 13.8% strain and 12.8 GPa, which is 44% of its highest stress, by a soft phonon at Γ. Beyond that the crystal would leave this path. It may fail there, or turn into a less symmetric form that carries more, which wasn't followed.", "r2SCAN": 36.5, "PBEsol": 38.5, "RPBE": 35.0}, {"member": "cubic perovskite BaSnO3", "note": "In r²SCAN the path becomes unstable at about 18.2% strain and 18.7 GPa, which is 68% of its highest stress, by a soft phonon at q = (0.5, 0.5, 0). Beyond that the crystal would leave this path. It may fail there, or turn into a less symmetric form that carries more, which wasn't followed.", "r2SCAN": 33.2, "PBEsol": 35.0, "RPBE": 31.5}], "agreement": {"margin": 2.0, "all methods": {"on_each_member's_sign": {"agree": 4, "disagree": 0}, "on_each_pair's_order": {"agree": 4, "disagree": 0, "too_close_to_tell": 2}}, "PBEsol against r2SCAN": {"on_each_member's_sign": {"agree": 4, "disagree": 0}, "on_each_pair's_order": {"agree": 4, "disagree": 0, "too_close_to_tell": 2}, "mean_difference": 0.95, "mean_absolute_difference_as_percent_of_the_mean_size": 2.6, "mean_absolute_difference_in_changes_between_members_as_percent_of_their_mean_size": 28.0}, "RPBE against r2SCAN": {"on_each_member's_sign": {"agree": 4, "disagree": 0}, "on_each_pair's_order": {"agree": 4, "disagree": 0, "too_close_to_tell": 2}, "mean_difference": -2.55, "mean_absolute_difference_as_percent_of_the_mean_size": 7.0, "mean_absolute_difference_in_changes_between_members_as_percent_of_their_mean_size": 28.0}}}]}